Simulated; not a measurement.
{"series": "Vacancies, alone or with a guest, diffusing along the coincidence interface of NiAl(110) with Si-terminated 3C-SiC(111)", "what_changes": "the moving element", "about": "These values are gathered from the members' own records, and the series may have further members that aren't given here. A pair of members is compared in the methods that have both. The methods disagree on it if two put it in opposite orders, each by more than any stated margin, and it's otherwise too close to tell if one is within that margin. Signs are counted likewise. A percentage is null where the mean size is within the margin. Agreement between methods doesn't show that they're right.", "quantities": [{"quantity": "migration barrier in the easiest direction, in eV", "methods_and_checks": [{"for": ["the Al vacancy", "Si in place of Ni, with one Ni vacancy", "P in place of Ni, with one Ni vacancy", "S in place of Ni, with one Ni vacancy", "Cl in place of Ni, with one Ni vacancy", "Ti in place of Ni, with one Ni vacancy", "Cu in place of Ni, with one Ni vacancy"], "about": "r²SCAN forms and saddles in the DFT code, from a learned potential's search, with the other methods as single points on those structures, scaled to their own lattices. They're at 0 K, with one defect in a small periodic cell. Each migration barrier counts from the lowest state in its own cell, so an interface that binds the mover can have a higher one than the crystal and still carry more. A migration barrier leaves out the cost of forming the defect. Antisites weren't sought beside a guest, while one of the host's own defects stands for any small group that was found with that atom less or more. Guests weren't tried inside the liner or cap. This sort missed its lab check, of activation energies along wires' interfaces. Differences between liners or caps were off by 0.39 eV, or 128% of their measured size. Real liners and caps are often amorphous, and ours are crystals."}, {"for": ["Mn in place of Ni, with one Ni vacancy", "Co in place of Ni, with one Ni vacancy"], "about": "r²SCAN forms and saddles in the DFT code, from a learned potential's search, with the other methods as single points on those structures, scaled to their own lattices. They're at 0 K, with one defect in a small periodic cell. Each migration barrier counts from the lowest state in its own cell, so an interface that binds the mover can have a higher one than the crystal and still carry more. A migration barrier leaves out the cost of forming the defect. Antisites weren't sought beside a guest, while one of the host's own defects stands for any small group that was found with that atom less or more. Guests weren't tried inside the liner or cap. This sort missed its lab check, of activation energies along wires' interfaces. Differences between liners or caps were off by 0.39 eV, or 128% of their measured size. Real liners and caps are often amorphous, and ours are crystals."}], "members": [{"member": "the Al vacancy", "note": "At the interface its lowest form is Ni on Al and an empty site of Ni, which in r²SCAN is 0.46 eV under the lowest listed one with no antisite. In the perfect crystal its lowest form is Ni on Al and an empty site of Ni, which in r²SCAN is 0.48 eV under the lowest listed one with no antisite.", "r²SCAN": 1.79, "PBEsol": 1.65, "RPBE": 1.5}, {"member": "Si in place of Ni, with one Ni vacancy", "note": "In the perfect crystal its lowest form is Al on Ni, Si on Al and an empty site of Ni, which in r²SCAN is 0.19 eV under the lowest listed one with no antisite. For Si in place of Ni, with one Ni vacancy, at the interface: its route along [001] passes a form with an atom on another element's site, and such routes weren't sought systematically.", "r²SCAN": 3.15, "PBEsol": 3.02, "RPBE": 2.66}, {"member": "P in place of Ni, with one Ni vacancy", "note": "For P in place of Ni, with one Ni vacancy, at the interface: its route along [1-10] passes a form with an atom on another element's site, and such routes weren't sought systematically.", "r²SCAN": 3.04, "PBEsol": 2.92, "RPBE": 2.56}, {"member": "S in place of Ni, with one Ni vacancy", "r²SCAN": 3.52, "PBEsol": 3.42, "RPBE": 3.1}, {"member": "Cl in place of Ni, with one Ni vacancy", "note": "For Cl in place of Ni, with one Ni vacancy, at the interface: its route along [1-10] passes a form with an atom on another element's site, and such routes weren't sought systematically.", "r²SCAN": 3.19, "PBEsol": 3.11, "RPBE": 2.76}, {"member": "Ti in place of Ni, with one Ni vacancy", "note": "For Ti in place of Ni, with one Ni vacancy, at the interface: in this narrow cell it can travel through its periodic image, by a closed row of displaced atoms or by leaving a part of itself behind, which is no lone defect's route. Such forms, and the hops whose proposed paths do so, were set aside. For Ti in place of Ni, with one Ni vacancy, at the interface: its route along [001] passes a form with an atom on another element's site, and such routes weren't sought systematically.", "r²SCAN": 4.45, "PBEsol": 4.27, "RPBE": 3.98}, {"member": "Mn in place of Ni, with one Ni vacancy", "r²SCAN": 3.58, "PBEsol": 3.48, "RPBE": 3.21}, {"member": "Co in place of Ni, with one Ni vacancy", "r²SCAN": 3.17, "PBEsol": 3.02, "RPBE": 2.83}, {"member": "Cu in place of Ni, with one Ni vacancy", "note": "For Cu in place of Ni, with one Ni vacancy, at the interface: its route along [1-10] passes a form with an atom on another element's site, and such routes weren't sought systematically.", "r²SCAN": 3.06, "PBEsol": 2.82, "RPBE": 2.59}], "agreement": {"margin": 0.05, "PBEsol against r²SCAN": {"on_each_member's_sign": {"agree": 9, "disagree": 0}, "on_each_pair's_order": {"agree": 32, "disagree": 0, "too_close_to_tell": 4}, "mean_difference": -0.138, "mean_absolute_difference_as_percent_of_the_mean_size": 4.3, "mean_absolute_difference_in_changes_between_members_as_percent_of_their_mean_size": 7.6}, "RPBE against r²SCAN": {"on_each_member's_sign": {"agree": 9, "disagree": 0}, "on_each_pair's_order": {"agree": 32, "disagree": 0, "too_close_to_tell": 4}, "mean_difference": -0.418, "mean_absolute_difference_as_percent_of_the_mean_size": 13.0, "mean_absolute_difference_in_changes_between_members_as_percent_of_their_mean_size": 11.1}}}, {"quantity": "segregation energy of the lowest state, in eV (negative where it's bound)", "methods_and_checks": [{"for": ["the Al vacancy", "Si in place of Ni, with one Ni vacancy", "P in place of Ni, with one Ni vacancy", "S in place of Ni, with one Ni vacancy", "Cl in place of Ni, with one Ni vacancy", "Ti in place of Ni, with one Ni vacancy", "Cu in place of Ni, with one Ni vacancy"], "about": "r²SCAN forms and saddles in the DFT code, from a learned potential's search, with the other methods as single points on those structures, scaled to their own lattices. They're at 0 K, with one defect in a small periodic cell. Each migration barrier counts from the lowest state in its own cell, so an interface that binds the mover can have a higher one than the crystal and still carry more. A migration barrier leaves out the cost of forming the defect. Antisites weren't sought beside a guest, while one of the host's own defects stands for any small group that was found with that atom less or more. Guests weren't tried inside the liner or cap. This sort missed its lab check, of activation energies along wires' interfaces. Differences between liners or caps were off by 0.39 eV, or 128% of their measured size. Real liners and caps are often amorphous, and ours are crystals. "}, {"for": ["Mn in place of Ni, with one Ni vacancy", "Co in place of Ni, with one Ni vacancy"], "about": "r²SCAN forms and saddles in the DFT code, from a learned potential's search, with the other methods as single points on those structures, scaled to their own lattices. They're at 0 K, with one defect in a small periodic cell. Each migration barrier counts from the lowest state in its own cell, so an interface that binds the mover can have a higher one than the crystal and still carry more. A migration barrier leaves out the cost of forming the defect. Antisites weren't sought beside a guest, while one of the host's own defects stands for any small group that was found with that atom less or more. Guests weren't tried inside the liner or cap. This sort missed its lab check, of activation energies along wires' interfaces. Differences between liners or caps were off by 0.39 eV, or 128% of their measured size. Real liners and caps are often amorphous, and ours are crystals. "}], "members": [{"member": "the Al vacancy", "note": "At the interface its lowest form is Ni on Al and an empty site of Ni, which in r²SCAN is 0.46 eV under the lowest listed one with no antisite. In the perfect crystal its lowest form is Ni on Al and an empty site of Ni, which in r²SCAN is 0.48 eV under the lowest listed one with no antisite.", "r²SCAN": -0.56, "PBEsol": -0.42, "RPBE": -0.44}, {"member": "Si in place of Ni, with one Ni vacancy", "note": "In the perfect crystal its lowest form is Al on Ni, Si on Al and an empty site of Ni, which in r²SCAN is 0.19 eV under the lowest listed one with no antisite. For Si in place of Ni, with one Ni vacancy, at the interface: its route along [001] passes a form with an atom on another element's site, and such routes weren't sought systematically. For Si in place of Ni, with one Ni vacancy, in the perfect crystal: its lowest form has an atom on another element's site, and might come apart. Such forms weren't sought systematically, so other cells may have one that was missed. In r²SCAN, at the relaxations' settings, it lies 0.13 eV under the lowest relaxed form with none, from which its barriers would be that much lower. For Si in place of Ni, with one Ni vacancy, in the perfect crystal: its route in any direction passes a form with an atom on another element's site, and such routes weren't sought systematically.", "r²SCAN": -1.14, "PBEsol": -1.04, "RPBE": -1.13}, {"member": "P in place of Ni, with one Ni vacancy", "note": "For P in place of Ni, with one Ni vacancy, at the interface: its route along [1-10] passes a form with an atom on another element's site, and such routes weren't sought systematically. For P in place of Ni, with one Ni vacancy, in the perfect crystal: its route in any direction passes a form with an atom on another element's site, and such routes weren't sought systematically.", "r²SCAN": -1.84, "PBEsol": -1.52, "RPBE": -1.6}, {"member": "S in place of Ni, with one Ni vacancy", "r²SCAN": -2.7, "PBEsol": -2.24, "RPBE": -2.32}, {"member": "Cl in place of Ni, with one Ni vacancy", "note": "For Cl in place of Ni, with one Ni vacancy, at the interface: its route along [1-10] passes a form with an atom on another element's site, and such routes weren't sought systematically.", "r²SCAN": -2.78, "PBEsol": -2.37, "RPBE": -2.42}, {"member": "Ti in place of Ni, with one Ni vacancy", "note": "For Ti in place of Ni, with one Ni vacancy, at the interface: in this narrow cell it can travel through its periodic image, by a closed row of displaced atoms or by leaving a part of itself behind, which is no lone defect's route. Such forms, and the hops whose proposed paths do so, were set aside. For Ti in place of Ni, with one Ni vacancy, at the interface: its route along [001] passes a form with an atom on another element's site, and such routes weren't sought systematically.", "r²SCAN": -2.49, "PBEsol": -2.35, "RPBE": -2.18}, {"member": "Mn in place of Ni, with one Ni vacancy", "r²SCAN": -1.16, "PBEsol": -0.92, "RPBE": -0.96}, {"member": "Co in place of Ni, with one Ni vacancy", "r²SCAN": -0.37, "PBEsol": -0.2, "RPBE": -0.24}, {"member": "Cu in place of Ni, with one Ni vacancy", "note": "For Cu in place of Ni, with one Ni vacancy, at the interface: its route along [1-10] passes a form with an atom on another element's site, and such routes weren't sought systematically.", "r²SCAN": -0.43, "PBEsol": -0.35, "RPBE": -0.41}], "agreement": {"margin": 0.05, "PBEsol against r²SCAN": {"on_each_member's_sign": {"agree": 9, "disagree": 0}, "on_each_pair's_order": {"agree": 33, "disagree": 1, "too_close_to_tell": 2}, "mean_difference": 0.229, "mean_absolute_difference_as_percent_of_the_mean_size": 15.3, "mean_absolute_difference_in_changes_between_members_as_percent_of_their_mean_size": 13.9}, "RPBE against r²SCAN": {"on_each_member's_sign": {"agree": 9, "disagree": 0}, "on_each_pair's_order": {"agree": 34, "disagree": 0, "too_close_to_tell": 2}, "mean_difference": 0.197, "mean_absolute_difference_as_percent_of_the_mean_size": 13.1, "mean_absolute_difference_in_changes_between_members_as_percent_of_their_mean_size": 14.2}}}, {"quantity": "migration barrier in the easiest direction less the perfect crystal's, in eV", "methods_and_checks": [{"for": ["the Al vacancy", "Si in place of Ni, with one Ni vacancy", "P in place of Ni, with one Ni vacancy", "S in place of Ni, with one Ni vacancy", "Cl in place of Ni, with one Ni vacancy", "Ti in place of Ni, with one Ni vacancy", "Cu in place of Ni, with one Ni vacancy"], "about": "r²SCAN forms and saddles in the DFT code, from a learned potential's search, with the other methods as single points on those structures, scaled to their own lattices. They're at 0 K, with one defect in a small periodic cell. Each migration barrier counts from the lowest state in its own cell, so an interface that binds the mover can have a higher one than the crystal and still carry more. A migration barrier leaves out the cost of forming the defect. Antisites weren't sought beside a guest, while one of the host's own defects stands for any small group that was found with that atom less or more. Guests weren't tried inside the liner or cap. This sort missed its lab check, of activation energies along wires' interfaces. Differences between liners or caps were off by 0.39 eV, or 128% of their measured size. Real liners and caps are often amorphous, and ours are crystals."}, {"for": ["Mn in place of Ni, with one Ni vacancy", "Co in place of Ni, with one Ni vacancy"], "about": "r²SCAN forms and saddles in the DFT code, from a learned potential's search, with the other methods as single points on those structures, scaled to their own lattices. They're at 0 K, with one defect in a small periodic cell. Each migration barrier counts from the lowest state in its own cell, so an interface that binds the mover can have a higher one than the crystal and still carry more. A migration barrier leaves out the cost of forming the defect. Antisites weren't sought beside a guest, while one of the host's own defects stands for any small group that was found with that atom less or more. Guests weren't tried inside the liner or cap. This sort missed its lab check, of activation energies along wires' interfaces. Differences between liners or caps were off by 0.39 eV, or 128% of their measured size. Real liners and caps are often amorphous, and ours are crystals."}], "members": [{"member": "the Al vacancy", "note": "At the interface its lowest form is Ni on Al and an empty site of Ni, which in r²SCAN is 0.46 eV under the lowest listed one with no antisite. In the perfect crystal its lowest form is Ni on Al and an empty site of Ni, which in r²SCAN is 0.48 eV under the lowest listed one with no antisite.", "r²SCAN": -0.2, "PBEsol": -0.26, "RPBE": -0.14}, {"member": "Si in place of Ni, with one Ni vacancy", "note": "In the perfect crystal its lowest form is Al on Ni, Si on Al and an empty site of Ni, which in r²SCAN is 0.19 eV under the lowest listed one with no antisite. For Si in place of Ni, with one Ni vacancy, at the interface: its route along [001] passes a form with an atom on another element's site, and such routes weren't sought systematically. For Si in place of Ni, with one Ni vacancy, in the perfect crystal: its lowest form has an atom on another element's site, and might come apart. Such forms weren't sought systematically, so other cells may have one that was missed. In r²SCAN, at the relaxations' settings, it lies 0.13 eV under the lowest relaxed form with none, from which its barriers would be that much lower. For Si in place of Ni, with one Ni vacancy, in the perfect crystal: its route in any direction passes a form with an atom on another element's site, and such routes weren't sought systematically.", "r²SCAN": 0.97, "PBEsol": 0.97, "RPBE": 0.84}, {"member": "P in place of Ni, with one Ni vacancy", "note": "For P in place of Ni, with one Ni vacancy, at the interface: its route along [1-10] passes a form with an atom on another element's site, and such routes weren't sought systematically. For P in place of Ni, with one Ni vacancy, in the perfect crystal: its route in any direction passes a form with an atom on another element's site, and such routes weren't sought systematically.", "r²SCAN": 1.05, "PBEsol": 0.97, "RPBE": 0.74}, {"member": "S in place of Ni, with one Ni vacancy", "r²SCAN": 0.84, "PBEsol": 0.92, "RPBE": 0.79}, {"member": "Cl in place of Ni, with one Ni vacancy", "note": "For Cl in place of Ni, with one Ni vacancy, at the interface: its route along [1-10] passes a form with an atom on another element's site, and such routes weren't sought systematically.", "r²SCAN": 0.16, "PBEsol": 0.32, "RPBE": 0.18}, {"member": "Ti in place of Ni, with one Ni vacancy", "note": "For Ti in place of Ni, with one Ni vacancy, at the interface: in this narrow cell it can travel through its periodic image, by a closed row of displaced atoms or by leaving a part of itself behind, which is no lone defect's route. Such forms, and the hops whose proposed paths do so, were set aside. For Ti in place of Ni, with one Ni vacancy, at the interface: its route along [001] passes a form with an atom on another element's site, and such routes weren't sought systematically.", "r²SCAN": 1.58, "PBEsol": 1.54, "RPBE": 1.51}, {"member": "Mn in place of Ni, with one Ni vacancy", "r²SCAN": 0.74, "PBEsol": 0.78, "RPBE": 0.81}, {"member": "Co in place of Ni, with one Ni vacancy", "r²SCAN": -0.03, "PBEsol": -0.1, "RPBE": 0.01}, {"member": "Cu in place of Ni, with one Ni vacancy", "note": "For Cu in place of Ni, with one Ni vacancy, at the interface: its route along [1-10] passes a form with an atom on another element's site, and such routes weren't sought systematically.", "r²SCAN": 0.24, "PBEsol": 0.16, "RPBE": 0.19}], "agreement": {"margin": 0.05, "PBEsol against r²SCAN": {"on_each_member's_sign": {"agree": 8, "disagree": 0, "too_close_to_tell": 1}, "on_each_pair's_order": {"agree": 32, "disagree": 1, "too_close_to_tell": 3}, "mean_difference": -0.00556, "mean_absolute_difference_as_percent_of_the_mean_size": 10.5, "mean_absolute_difference_in_changes_between_members_as_percent_of_their_mean_size": 13.7}, "RPBE against r²SCAN": {"on_each_member's_sign": {"agree": 8, "disagree": 0, "too_close_to_tell": 1}, "on_each_pair's_order": {"agree": 29, "disagree": 2, "too_close_to_tell": 5}, "mean_difference": -0.0467, "mean_absolute_difference_as_percent_of_the_mean_size": 13.8, "mean_absolute_difference_in_changes_between_members_as_percent_of_their_mean_size": 18.9}}}, {"quantity": "activation energy of that mover's dilute flux in the easiest direction less the perfect crystal's, in eV (with the segregation energy counted)", "methods_and_checks": [{"for": ["the Al vacancy", "Si in place of Ni, with one Ni vacancy", "P in place of Ni, with one Ni vacancy", "S in place of Ni, with one Ni vacancy", "Cl in place of Ni, with one Ni vacancy", "Ti in place of Ni, with one Ni vacancy", "Cu in place of Ni, with one Ni vacancy"], "about": "r²SCAN forms and saddles in the DFT code, from a learned potential's search, with the other methods as single points on those structures, scaled to their own lattices. They're at 0 K, with one defect in a small periodic cell. Each migration barrier counts from the lowest state in its own cell, so an interface that binds the mover can have a higher one than the crystal and still carry more. A migration barrier leaves out the cost of forming the defect. Antisites weren't sought beside a guest, while one of the host's own defects stands for any small group that was found with that atom less or more. Guests weren't tried inside the liner or cap. This sort missed its lab check, of activation energies along wires' interfaces. Differences between liners or caps were off by 0.39 eV, or 128% of their measured size. Real liners and caps are often amorphous, and ours are crystals. "}, {"for": ["Mn in place of Ni, with one Ni vacancy", "Co in place of Ni, with one Ni vacancy"], "about": "r²SCAN forms and saddles in the DFT code, from a learned potential's search, with the other methods as single points on those structures, scaled to their own lattices. They're at 0 K, with one defect in a small periodic cell. Each migration barrier counts from the lowest state in its own cell, so an interface that binds the mover can have a higher one than the crystal and still carry more. A migration barrier leaves out the cost of forming the defect. Antisites weren't sought beside a guest, while one of the host's own defects stands for any small group that was found with that atom less or more. Guests weren't tried inside the liner or cap. This sort missed its lab check, of activation energies along wires' interfaces. Differences between liners or caps were off by 0.39 eV, or 128% of their measured size. Real liners and caps are often amorphous, and ours are crystals. "}], "members": [{"member": "the Al vacancy", "note": "At the interface its lowest form is Ni on Al and an empty site of Ni, which in r²SCAN is 0.46 eV under the lowest listed one with no antisite. In the perfect crystal its lowest form is Ni on Al and an empty site of Ni, which in r²SCAN is 0.48 eV under the lowest listed one with no antisite.", "r²SCAN": -0.76, "PBEsol": -0.68, "RPBE": -0.58}, {"member": "Si in place of Ni, with one Ni vacancy", "note": "In the perfect crystal its lowest form is Al on Ni, Si on Al and an empty site of Ni, which in r²SCAN is 0.19 eV under the lowest listed one with no antisite. For Si in place of Ni, with one Ni vacancy, at the interface: its route along [001] passes a form with an atom on another element's site, and such routes weren't sought systematically. For Si in place of Ni, with one Ni vacancy, in the perfect crystal: its lowest form has an atom on another element's site, and might come apart. Such forms weren't sought systematically, so other cells may have one that was missed. In r²SCAN, at the relaxations' settings, it lies 0.13 eV under the lowest relaxed form with none, from which its barriers would be that much lower. For Si in place of Ni, with one Ni vacancy, in the perfect crystal: its route in any direction passes a form with an atom on another element's site, and such routes weren't sought systematically.", "r²SCAN": -0.17, "PBEsol": -0.06, "RPBE": -0.28}, {"member": "P in place of Ni, with one Ni vacancy", "note": "For P in place of Ni, with one Ni vacancy, at the interface: its route along [1-10] passes a form with an atom on another element's site, and such routes weren't sought systematically. For P in place of Ni, with one Ni vacancy, in the perfect crystal: its route in any direction passes a form with an atom on another element's site, and such routes weren't sought systematically.", "r²SCAN": -0.78, "PBEsol": -0.55, "RPBE": -0.86}, {"member": "S in place of Ni, with one Ni vacancy", "r²SCAN": -1.86, "PBEsol": -1.32, "RPBE": -1.53}, {"member": "Cl in place of Ni, with one Ni vacancy", "note": "For Cl in place of Ni, with one Ni vacancy, at the interface: its route along [1-10] passes a form with an atom on another element's site, and such routes weren't sought systematically.", "r²SCAN": -2.62, "PBEsol": -2.05, "RPBE": -2.24}, {"member": "Ti in place of Ni, with one Ni vacancy", "note": "For Ti in place of Ni, with one Ni vacancy, at the interface: in this narrow cell it can travel through its periodic image, by a closed row of displaced atoms or by leaving a part of itself behind, which is no lone defect's route. Such forms, and the hops whose proposed paths do so, were set aside. For Ti in place of Ni, with one Ni vacancy, at the interface: its route along [001] passes a form with an atom on another element's site, and such routes weren't sought systematically.", "r²SCAN": -0.91, "PBEsol": -0.81, "RPBE": -0.66}, {"member": "Mn in place of Ni, with one Ni vacancy", "r²SCAN": -0.42, "PBEsol": -0.14, "RPBE": -0.15}, {"member": "Co in place of Ni, with one Ni vacancy", "r²SCAN": -0.4, "PBEsol": -0.31, "RPBE": -0.24}, {"member": "Cu in place of Ni, with one Ni vacancy", "note": "For Cu in place of Ni, with one Ni vacancy, at the interface: its route along [1-10] passes a form with an atom on another element's site, and such routes weren't sought systematically.", "r²SCAN": -0.19, "PBEsol": -0.19, "RPBE": -0.22}], "agreement": {"margin": 0.05, "PBEsol against r²SCAN": {"on_each_member's_sign": {"agree": 9, "disagree": 0}, "on_each_pair's_order": {"agree": 32, "disagree": 0, "too_close_to_tell": 4}, "mean_difference": 0.222, "mean_absolute_difference_as_percent_of_the_mean_size": 24.7, "mean_absolute_difference_in_changes_between_members_as_percent_of_their_mean_size": 25.8}, "RPBE against r²SCAN": {"on_each_member's_sign": {"agree": 9, "disagree": 0}, "on_each_pair's_order": {"agree": 28, "disagree": 3, "too_close_to_tell": 5}, "mean_difference": 0.15, "mean_absolute_difference_as_percent_of_the_mean_size": 22.1, "mean_absolute_difference_in_changes_between_members_as_percent_of_their_mean_size": 24.0}}}]}